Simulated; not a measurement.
{"material": "F-43m LiAlGe(110) on P6₃/mmc BN(0001)", "family": "junctions of semiconductors and insulators", "design": {"substrate": "BN", "film": "LiAlGe", "fit": 1}, "method": "One abrupt interface between two stoichiometric slabs in vacuum, at 0 K, with the film strained to the substrate. Indices are on the axes of each space group's standard setting. Each crystal was relaxed beforehand in r²SCAN+rVV10 in VASP. The learned potential PET-MAD ranked its faces and endings, and with D3 chose the arrangement, and but for magnetic metals and some other magnets set the film's thinning and inner displacements and each slab's far face, which DFT holds as they are. r²SCAN+rVV10 in our DFT code (PAW, 480 eV, dipole correction) relaxed up to 6 Å on each side of the interface, and the same atoms of each slab alone, for up to three pairs of endings. The values are those of the pair with the highest work of separation less the cost of its two cuts, which is the potential's less what the bare slabs gain in DFT. Band edges are those of the unstrained bulk crystals in HSE06, plus any spin–orbit shift from r²SCAN in VASP, lined up by the atoms' potentials in each slab's middle, and followed to the interface along any field there.", "check_against_measurements": {"summary": "The valence offsets were compared with published measurements on 103 pairs, whatever face was measured, and the conduction offsets on 40, many of them derived from measured gaps. They were 0.91 and 0.93 eV off (root mean square). Half of the valence offsets were within 0.38 eV, but 19 missed by over 1 eV, and the worst by 3.9 eV. Sorted afterwards, those with a face that is said to be made neutral by a partly filled plane, or with a warning of a field, did no better than predicting no change, and those with a gap of over 6 eV were about 1.2 eV off. The work and the dipole are unchecked. About a fifth of the library was added after this comparison: most of its magnets, ordered alloys and semimetals, every crystal of over 24 atoms, and those with Pr, Nd or a noble gas.", "properties": {"valence offset": {"bar": "missed, with a mean error in a change of 0.92 eV, against a bar of 0.35 and 1.76 for predicting no change", "least_change_taken_as_resolved": "0.95 eV"}, "conduction offset": {"bar": "missed, with a mean error in a change of 0.70 eV, against a bar of 0.35 and 1.42 for predicting no change", "least_change_taken_as_resolved": "0.95 eV"}}}, "known_limit": "Our DFT code often warns that a k-mesh, which is shifted off Γ, lacks the crystal's symmetry. For 107 bulk crystals with that warning, the HSE06 gaps were within 0.1 eV of VASP's. Its effect on the slabs is untested.", "warnings": ["Nothing tests how far the two crystals would react in time, or whether this interface could be grown. Other faces, endings or oxygen contents can give very different values."], "substrate": {"formula": "BN", "space_group": "P6_3/mmc", "lattice_lengths_A": [2.502, 2.502, 6.471], "face": "(0001)", "cells_in_the_ending": 1, "outer_planes_before_relaxing": "BN, BN at 3.2 Å", "on_the_relaxed_bare_face": "each element's outermost atom lies at a depth of 0.0 Å for B and 0.0 Å for N", "hse06_gap_eV": 5.52, "r2scan_rvv10_gap_without_spin_orbit_coupling_eV": 4.72, "spin_orbit_coupling_included": false, "bare_ionisation_energy_eV": 6.59, "bare_electron_affinity_eV": 1.07}, "film": {"formula": "LiAlGe", "space_group": "F-43m", "lattice_lengths_A": [5.951, 5.951, 5.951], "face": "(110)", "cells_in_the_ending": 1, "outer_planes_before_relaxing": "LiAlGe, LiAlGe at 2.1 Å", "on_the_relaxed_bare_face": "each element's outermost atom lies at a depth of 0.0 Å for Li, 0.2 Å for Ge and 0.8 Å for Al", "note": "The lattice lengths are the unstrained crystal's, and the bare levels the strained film's.", "hse06_gap_eV": 0.32, "r2scan_rvv10_gap_without_spin_orbit_coupling_eV": 0.25, "spin_orbit_coupling_included": true, "bare_ionisation_energy_eV": 3.9, "bare_electron_affinity_eV": 3.58}, "fit": "3 cells of LiAlGe(110) on 14 of BN(0001), with [1-10] along [1-100], in 75.9 Å² and 267 atoms; the film is strained by +3.0% and −1.9% in the plane and +0.3% along its normal", "values": {"valence_offset_eV": 3.13, "conduction_offset_eV": -2.06, "work_of_separation_J_per_m2": 0.28, "shortest_distance_across_A": 3.09, "interface_dipole_eV": 0.45, "alignment": "straddling (type I), with the lower conduction edge in LiAlGe and the higher valence edge in LiAlGe"}, "standard_errors": {}, "definitions": {"valence_offset_eV": "The film's valence edge less the substrate's.", "conduction_offset_eV": "The film's conduction edge less the substrate's.", "work_of_separation_J_per_m2": "The energy to part the interface into two relaxed slabs, with the film still strained.", "shortest_distance_across_A": "The shortest distance between an atom of the substrate and one of the film.", "interface_dipole_eV": "How far joining raises the film's levels against the substrate's, from where a common vacuum level puts them."}, "search": ["the learned potential PET-MAD, with D3's dispersion, relaxed 32 placings, and has a work of separation of 0.18 J/m² for this one", "BN ends, before relaxing and in one cell of its face, in BN, BN at 3.2 Å", "LiAlGe ends, before relaxing and in one cell of its face, in LiAlGe, LiAlGe at 2.1 Å"], "other_endings": [], "bonding": "shortest distance across 3.09 Å (Li–N, the film's atom first); contacts within 1.17 times their covalent radii and 0.7 Å of both atoms' shortest: none", "structure": {"cell_A": [[0.0, 4.334, 0.0], [-17.516, 0.0, 0.0], [0.0, 0.0, 56.0]], "symbols": "B N B N B N B N B N B N B N B N B N B N B N B N B N B N B N B N B N B N B N B N B N B N B N B N B N B N B N B N B N B N B N B N B N B N B N B N B N B N B N B N B N B N B N B N B N B N B N B N B N B N B N B N B N B N B N B N B N B N B N B N B N B N B N B N B N B N B N B N B N B N B N B N B N B N B N B N B N B N B N B N B N B N B N B N Li Al Ge Li Al Ge Li Al Ge Li Al Ge Li Al Ge Li Al Ge Li Al Ge Li Al Ge Li Al Ge Li Al Ge Li Al Ge Li Al Ge Li Al Ge Li Al Ge Li Al Ge Li Al Ge Li Al Ge Li Al Ge Li Al Ge Li Al Ge Li Al Ge Li Al Ge Li Al Ge Li Al Ge Li Al Ge Li Al Ge Li Al Ge Li Al Ge Li Al Ge Li Al Ge Li Al Ge Li Al Ge Li Al Ge", "substrate_atoms": 168, "positions_from_the_learned_potential_A": [[-15.0, 1.44, 7.18], [-13.75, 0.72, 7.18], [-13.77, 0.71, 10.51], [-15.02, 1.44, 10.51], [-15.01, 1.44, 13.88], [-13.76, 0.72, 13.88], [-13.76, 0.72, 17.11], [-15.01, 1.44, 17.11], [-15.0, 1.44, 20.47], [-13.75, 0.72, 20.46], [-13.76, 0.71, 23.75], [-15.01, 1.43, 23.75], [-16.25, 3.61, 7.18], [-15.0, 2.89, 7.18], [-15.02, 2.88, 10.51], [-16.27, 3.6, 10.51], [-16.26, 3.61, 13.88], [-15.01, 2.89, 13.88], [-15.01, 2.89, 17.11], [-16.26, 3.61, 17.11], [-16.26, 3.61, 20.47], [-15.0, 2.89, 20.46], [-15.0, 2.87, 23.81], [-16.26, 3.6, 23.93], [-12.49, 1.44, 7.18], [-11.24, 0.72, 7.18], [-11.27, 0.71, 10.51], [-12.52, 1.44, 10.51], [-12.51, 1.44, 13.88], [-11.26, 0.72, 13.88], [-11.26, 0.72, 17.11], [-12.51, 1.44, 17.11], [-12.5, 1.44, 20.46], [-11.25, 0.72, 20.45], [-11.26, 0.71, 23.75], [-12.51, 1.43, 23.73], [-13.75, 3.61, 7.18], [-12.49, 2.89, 7.18], [-12.52, 2.88, 10.51], [-13.77, 3.6, 10.51], [-13.76, 3.61, 13.88], [-12.51, 2.89, 13.88], [-12.51, 2.89, 17.11], [-13.76, 3.61, 17.11], [-13.75, 3.61, 20.46], [-12.5, 2.89, 20.46], [-12.51, 2.87, 23.76], [-13.76, 3.6, 23.76], [-9.99, 1.44, 7.18], [-8.74, 0.72, 7.18], [-8.77, 0.71, 10.51], [-10.02, 1.44, 10.51], [-10.01, 1.44, 13.88], [-8.76, 0.72, 13.88], [-8.76, 0.72, 17.11], [-10.01, 1.44, 17.11], [-10.0, 1.44, 20.46], [-8.75, 0.72, 20.46], [-8.75, 0.71, 23.74], [-10.0, 1.43, 23.73], [-11.24, 3.61, 7.18], [-9.99, 2.89, 7.18], [-10.02, 2.88, 10.51], [-11.27, 3.6, 10.51], [-11.26, 3.61, 13.88], [-10.01, 2.89, 13.88], [-10.01, 2.89, 17.11], [-11.26, 3.61, 17.11], [-11.25, 3.61, 20.45], [-10.0, 2.89, 20.46], [-10.0, 2.88, 23.75], [-11.26, 3.6, 23.78], [-7.49, 1.44, 7.18], [-6.24, 0.72, 7.18], [-6.27, 0.71, 10.51], [-7.52, 1.44, 10.51], [-7.51, 1.44, 13.88], [-6.26, 0.72, 13.88], [-6.26, 0.72, 17.11], [-7.51, 1.44, 17.11], [-7.5, 1.44, 20.47], [-6.25, 0.72, 20.47], [-6.25, 0.72, 23.79], [-7.5, 1.44, 23.74], [-8.74, 3.61, 7.18], [-7.49, 2.89, 7.18], [-7.52, 2.88, 10.51], [-8.77, 3.6, 10.51], [-8.76, 3.61, 13.88], [-7.51, 2.89, 13.88], [-7.51, 2.89, 17.11], [-8.76, 3.61, 17.11], [-8.75, 3.61, 20.46], [-7.5, 2.89, 20.47], [-7.5, 2.88, 23.77], [-8.75, 3.6, 23.76], [-4.99, 1.44, 7.18], [-3.74, 0.72, 7.18], [-3.76, 0.71, 10.51], [-5.01, 1.44, 10.51], [-5.0, 1.44, 13.88], [-3.75, 0.72, 13.88], [-3.75, 0.72, 17.11], [-5.0, 1.44, 17.11], [-5.0, 1.44, 20.48], [-3.74, 0.72, 20.48], [-3.75, 0.71, 23.84], [-5.0, 1.44, 23.82], [-6.24, 3.61, 7.18], [-4.99, 2.89, 7.18], [-5.01, 2.88, 10.51], [-6.27, 3.6, 10.51], [-6.26, 3.61, 13.88], [-5.0, 2.89, 13.88], [-5.0, 2.89, 17.11], [-6.26, 3.61, 17.11], [-6.25, 3.61, 20.47], [-5.0, 2.89, 20.48], [-5.0, 2.88, 23.83], [-6.25, 3.6, 23.8], [-2.49, 1.44, 7.18], [-1.23, 0.72, 7.18], [-1.26, 0.71, 10.51], [-2.51, 1.44, 10.51], [-2.5, 1.44, 13.88], [-1.25, 0.72, 13.88], [-1.25, 0.72, 17.11], [-2.5, 1.44, 17.11], [-2.49, 1.44, 20.48], [-1.24, 0.72, 20.48], [-1.25, 0.71, 23.85], [-2.5, 1.43, 23.8], [-3.74, 3.61, 7.18], [-2.49, 2.89, 7.18], [-2.51, 2.88, 10.51], [-3.76, 3.6, 10.51], [-3.75, 3.61, 13.88], [-2.5, 2.89, 13.88], [-2.5, 2.89, 17.11], [-3.75, 3.61, 17.11], [-3.74, 3.61, 20.48], [-2.49, 2.89, 20.49], [-2.5, 2.88, 23.85], [-3.75, 3.6, 23.89], [-17.5, 1.44, 7.18], [-16.25, 0.72, 7.18], [-16.27, 0.71, 10.51], [-0.01, 1.44, 10.51], [0.0, 1.44, 13.88], [-16.26, 0.72, 13.88], [-16.26, 0.72, 17.11], [0.0, 1.44, 17.11], [-17.51, 1.44, 20.48], [-16.25, 0.72, 20.47], [-16.26, 0.71, 23.86], [-17.51, 1.43, 23.88], [-1.23, 3.61, 7.18], [-17.5, 2.89, 7.18], [-0.01, 2.88, 10.51], [-1.26, 3.6, 10.51], [-1.25, 3.61, 13.88], [0.0, 2.89, 13.88], [0.0, 2.89, 17.11], [-1.25, 3.61, 17.11], [-1.24, 3.61, 20.48], [-17.51, 2.89, 20.48], [-17.51, 2.88, 23.89], [-1.25, 3.6, 23.86], [-15.8, 3.57, 48.82], [-13.1, 3.58, 48.01], [-14.21, 1.41, 48.58], [-12.65, 1.41, 46.35], [-9.72, 1.41, 46.42], [-11.18, 3.58, 46.39], [-15.6, 3.58, 44.25], [-12.7, 3.58, 44.27], [-14.16, 1.41, 44.24], [-12.68, 1.41, 42.15], [-15.61, 1.41, 42.15], [-11.23, 3.58, 42.15], [-9.76, 3.58, 40.04], [-12.69, 3.58, 40.04], [-14.15, 1.41, 40.04], [-12.68, 1.41, 37.93], [-15.61, 1.41, 37.93], [-11.23, 3.58, 37.93], [-15.6, 3.58, 35.82], [-12.69, 3.58, 35.82], [-14.15, 1.41, 35.82], [-12.68, 1.41, 33.71], [-9.78, 1.41, 33.71], [-11.23, 3.58, 33.71], [-15.6, 3.58, 31.61], [-12.71, 3.58, 31.6], [-14.16, 1.41, 31.63], [-12.67, 1.42, 29.51], [-15.55, 1.41, 29.44], [-11.19, 3.58, 29.49], [-15.8, 3.59, 26.94], [-13.08, 3.59, 27.83], [-14.21, 1.42, 27.28], [-9.96, 3.57, 48.82], [-7.26, 3.58, 48.01], [-8.37, 1.41, 48.58], [-6.81, 1.41, 46.35], [-3.88, 1.41, 46.42], [-5.34, 3.58, 46.39], [-9.76, 3.58, 44.25], [-6.86, 3.58, 44.27], [-8.32, 1.41, 44.24], [-6.84, 1.41, 42.15], [-9.78, 1.41, 42.15], [-5.39, 3.58, 42.15], [-3.92, 3.58, 40.04], [-6.86, 3.58, 40.04], [-8.31, 1.41, 40.04], [-6.84, 1.41, 37.93], [-9.78, 1.41, 37.93], [-5.39, 3.58, 37.93], [-9.76, 3.58, 35.82], [-6.86, 3.58, 35.82], [-8.31, 1.41, 35.82], [-6.84, 1.41, 33.71], [-3.94, 1.41, 33.71], [-5.39, 3.58, 33.71], [-9.76, 3.58, 31.61], [-6.86, 3.58, 31.6], [-8.32, 1.41, 31.63], [-6.81, 1.41, 29.52], [-9.72, 1.41, 29.45], [-5.33, 3.58, 29.48], [-9.94, 3.55, 27.09], [-7.22, 3.57, 27.85], [-8.36, 1.4, 27.3], [-4.12, 3.57, 48.82], [-1.42, 3.58, 48.01], [-2.53, 1.41, 48.58], [-0.98, 1.41, 46.35], [-15.55, 1.41, 46.42], [-17.02, 3.58, 46.39], [-3.92, 3.58, 44.25], [-1.03, 3.58, 44.27], [-2.48, 1.41, 44.24], [-1.0, 1.41, 42.15], [-3.94, 1.41, 42.15], [-17.07, 3.58, 42.15], [-15.6, 3.58, 40.04], [-1.02, 3.58, 40.04], [-2.47, 1.41, 40.04], [-1.0, 1.41, 37.93], [-3.94, 1.41, 37.93], [-17.07, 3.58, 37.93], [-3.92, 3.58, 35.82], [-1.02, 3.58, 35.82], [-2.47, 1.41, 35.82], [-1.0, 1.41, 33.71], [-15.61, 1.41, 33.71], [-17.07, 3.58, 33.71], [-3.92, 3.58, 31.62], [-1.02, 3.58, 31.6], [-2.48, 1.41, 31.63], [-0.98, 1.41, 29.52], [-3.87, 1.41, 29.45], [-17.01, 3.58, 29.47], [-4.08, 3.57, 26.97], [-1.39, 3.58, 27.84], [-2.53, 1.41, 27.3]], "relaxed_positions_A": [[-15.0, 1.44, 7.18], [-13.75, 0.72, 7.18], [-13.77, 0.71, 10.51], [-15.02, 1.44, 10.51], [-15.01, 1.44, 13.88], [-13.76, 0.72, 13.88], [-13.76, 0.72, 17.11], [-15.01, 1.44, 17.11], [-14.99, 1.44, 20.43], [-13.74, 0.72, 20.42], [-13.74, 0.72, 23.71], [-14.99, 1.44, 23.69], [-16.25, 3.61, 7.18], [-15.0, 2.89, 7.18], [-15.02, 2.88, 10.51], [-16.27, 3.6, 10.51], [-16.26, 3.61, 13.88], [-15.01, 2.89, 13.88], [-15.01, 2.89, 17.11], [-16.26, 3.61, 17.11], [-16.25, 3.61, 20.43], [-15.0, 2.89, 20.43], [-14.98, 2.88, 23.75], [-16.24, 3.6, 23.84], [-12.49, 1.44, 7.18], [-11.24, 0.72, 7.18], [-11.27, 0.71, 10.51], [-12.52, 1.44, 10.51], [-12.51, 1.44, 13.88], [-11.26, 0.72, 13.88], [-11.26, 0.72, 17.11], [-12.51, 1.44, 17.11], [-12.49, 1.45, 20.41], [-11.24, 0.72, 20.41], [-11.24, 0.72, 23.71], [-12.49, 1.44, 23.7], [-13.75, 3.61, 7.18], [-12.49, 2.89, 7.18], [-12.52, 2.88, 10.51], [-13.77, 3.6, 10.51], [-13.76, 3.61, 13.88], [-12.51, 2.89, 13.88], [-12.51, 2.89, 17.11], [-13.76, 3.61, 17.11], [-13.74, 3.61, 20.42], [-12.49, 2.89, 20.41], [-12.49, 2.88, 23.72], [-13.74, 3.61, 23.71], [-9.99, 1.44, 7.18], [-8.74, 0.72, 7.18], [-8.77, 0.71, 10.51], [-10.02, 1.44, 10.51], [-10.01, 1.44, 13.88], [-8.76, 0.72, 13.88], [-8.76, 0.72, 17.11], [-10.01, 1.44, 17.11], [-9.99, 1.45, 20.41], [-8.74, 0.72, 20.41], [-8.74, 0.72, 23.72], [-9.99, 1.44, 23.68], [-11.24, 3.61, 7.18], [-9.99, 2.89, 7.18], [-10.02, 2.88, 10.51], [-11.27, 3.6, 10.51], [-11.26, 3.61, 13.88], [-10.01, 2.89, 13.88], [-10.01, 2.89, 17.11], [-11.26, 3.61, 17.11], [-11.24, 3.61, 20.41], [-9.99, 2.89, 20.41], [-9.98, 2.88, 23.7], [-11.23, 3.61, 23.74], [-7.49, 1.44, 7.18], [-6.24, 0.72, 7.18], [-6.27, 0.71, 10.51], [-7.52, 1.44, 10.51], [-7.51, 1.44, 13.88], [-6.26, 0.72, 13.88], [-6.26, 0.72, 17.11], [-7.51, 1.44, 17.11], [-7.49, 1.45, 20.42], [-6.23, 0.72, 20.42], [-6.24, 0.72, 23.75], [-7.49, 1.44, 23.7], [-8.74, 3.61, 7.18], [-7.49, 2.89, 7.18], [-7.52, 2.88, 10.51], [-8.77, 3.6, 10.51], [-8.76, 3.61, 13.88], [-7.51, 2.89, 13.88], [-7.51, 2.89, 17.11], [-8.76, 3.61, 17.11], [-8.74, 3.61, 20.41], [-7.49, 2.89, 20.41], [-7.49, 2.88, 23.73], [-8.74, 3.61, 23.72], [-4.99, 1.44, 7.18], [-3.74, 0.72, 7.18], [-3.76, 0.71, 10.51], [-5.01, 1.44, 10.51], [-5.0, 1.44, 13.88], [-3.75, 0.72, 13.88], [-3.75, 0.72, 17.11], [-5.0, 1.44, 17.11], [-4.98, 1.44, 20.43], [-3.73, 0.72, 20.44], [-3.73, 0.72, 23.77], [-4.98, 1.44, 23.76], [-6.24, 3.61, 7.18], [-4.99, 2.89, 7.18], [-5.01, 2.88, 10.51], [-6.27, 3.6, 10.51], [-6.26, 3.61, 13.88], [-5.0, 2.89, 13.88], [-5.0, 2.89, 17.11], [-6.26, 3.61, 17.11], [-6.24, 3.61, 20.42], [-4.99, 2.89, 20.43], [-4.98, 2.88, 23.77], [-6.23, 3.61, 23.76], [-2.49, 1.44, 7.18], [-1.23, 0.72, 7.18], [-1.26, 0.71, 10.51], [-2.51, 1.44, 10.51], [-2.5, 1.44, 13.88], [-1.25, 0.72, 13.88], [-1.25, 0.72, 17.11], [-2.5, 1.44, 17.11], [-2.48, 1.44, 20.44], [-1.23, 0.72, 20.44], [-1.23, 0.72, 23.77], [-2.48, 1.44, 23.72], [-3.74, 3.61, 7.18], [-2.49, 2.89, 7.18], [-2.51, 2.88, 10.51], [-3.76, 3.6, 10.51], [-3.75, 3.61, 13.88], [-2.5, 2.89, 13.88], [-2.5, 2.89, 17.11], [-3.75, 3.61, 17.11], [-3.73, 3.61, 20.44], [-2.48, 2.89, 20.44], [-2.48, 2.88, 23.77], [-3.73, 3.61, 23.81], [-17.5, 1.44, 7.18], [-16.25, 0.72, 7.18], [-16.27, 0.71, 10.51], [-0.01, 1.44, 10.51], [0.0, 1.44, 13.88], [-16.26, 0.72, 13.88], [-16.26, 0.72, 17.11], [0.0, 1.44, 17.11], [-17.5, 1.44, 20.44], [-16.25, 0.72, 20.44], [-16.24, 0.72, 23.78], [-17.49, 1.44, 23.79], [-1.23, 3.61, 7.18], [-17.5, 2.89, 7.18], [-0.01, 2.88, 10.51], [-1.26, 3.6, 10.51], [-1.25, 3.61, 13.88], [0.0, 2.89, 13.88], [0.0, 2.89, 17.11], [-1.25, 3.61, 17.11], [-1.23, 3.61, 20.44], [-17.5, 2.89, 20.44], [-17.49, 2.88, 23.8], [-1.23, 3.6, 23.78], [-15.82, 3.57, 48.78], [-13.12, 3.58, 47.97], [-14.23, 1.41, 48.54], [-12.67, 1.41, 46.31], [-9.73, 1.41, 46.38], [-11.2, 3.58, 46.35], [-15.62, 3.58, 44.22], [-12.72, 3.58, 44.23], [-14.18, 1.41, 44.2], [-12.7, 1.41, 42.12], [-15.63, 1.41, 42.12], [-11.25, 3.58, 42.12], [-9.78, 3.58, 40.01], [-12.71, 3.58, 40.01], [-14.17, 1.41, 40.01], [-12.7, 1.41, 37.9], [-15.63, 1.41, 37.9], [-11.25, 3.58, 37.9], [-15.62, 3.58, 35.79], [-12.71, 3.58, 35.79], [-14.17, 1.41, 35.79], [-12.7, 1.41, 33.68], [-9.79, 1.41, 33.68], [-11.25, 3.58, 33.68], [-15.63, 3.57, 31.56], [-12.73, 3.57, 31.57], [-14.18, 1.41, 31.57], [-12.68, 1.4, 29.5], [-15.6, 1.4, 29.41], [-11.21, 3.57, 29.41], [-15.85, 3.57, 26.9], [-13.12, 3.56, 27.78], [-14.26, 1.4, 27.23], [-9.98, 3.57, 48.78], [-7.28, 3.58, 47.97], [-8.39, 1.41, 48.54], [-6.83, 1.41, 46.31], [-3.9, 1.41, 46.38], [-5.36, 3.58, 46.35], [-9.78, 3.58, 44.22], [-6.88, 3.58, 44.23], [-8.34, 1.41, 44.2], [-6.86, 1.41, 42.12], [-9.79, 1.41, 42.12], [-5.41, 3.58, 42.12], [-3.94, 3.58, 40.01], [-6.87, 3.58, 40.01], [-8.33, 1.41, 40.01], [-6.86, 1.41, 37.9], [-9.79, 1.41, 37.9], [-5.41, 3.58, 37.9], [-9.78, 3.58, 35.79], [-6.87, 3.58, 35.79], [-8.33, 1.41, 35.79], [-6.86, 1.41, 33.68], [-3.96, 1.41, 33.68], [-5.41, 3.58, 33.68], [-9.8, 3.57, 31.56], [-6.89, 3.57, 31.56], [-8.34, 1.4, 31.57], [-6.84, 1.4, 29.49], [-9.76, 1.4, 29.4], [-5.36, 3.57, 29.41], [-10.0, 3.58, 26.96], [-7.26, 3.57, 27.76], [-8.41, 1.4, 27.22], [-4.14, 3.57, 48.78], [-1.44, 3.58, 47.97], [-2.55, 1.41, 48.54], [-0.99, 1.41, 46.31], [-15.57, 1.41, 46.38], [-17.04, 3.58, 46.35], [-3.94, 3.58, 44.22], [-1.04, 3.58, 44.23], [-2.5, 1.41, 44.2], [-1.02, 1.41, 42.12], [-3.96, 1.41, 42.12], [-17.09, 3.58, 42.12], [-15.62, 3.58, 40.01], [-1.04, 3.58, 40.01], [-2.49, 1.41, 40.01], [-1.02, 1.41, 37.9], [-3.96, 1.41, 37.9], [-17.09, 3.58, 37.9], [-3.94, 3.58, 35.79], [-1.04, 3.58, 35.79], [-2.49, 1.41, 35.79], [-1.02, 1.41, 33.68], [-15.63, 1.41, 33.68], [-17.09, 3.58, 33.68], [-3.96, 3.57, 31.56], [-1.05, 3.57, 31.57], [-2.5, 1.41, 31.58], [-1.0, 1.4, 29.5], [-3.92, 1.4, 29.42], [-17.04, 3.57, 29.41], [-4.15, 3.57, 26.91], [-1.43, 3.57, 27.78], [-2.58, 1.4, 27.24]], "largest_force_eV_per_A": 0.162}, "run_times": ["structure search with the learned potential PET-MAD and D3 (267 atoms): 987 s on 16 vCPUs (AMD EPYC).", "r²SCAN+rVV10 potentials and edges of a bulk crystal in our DFT code, 2 runs (3 to 4 atoms): 3 to 5 s each on 16 vCPUs (AMD EPYC).", "HSE06 band edges of a bulk crystal in our DFT code, 2 runs (3 to 4 atoms): 4 to 5 s each on 16 vCPUs (AMD EPYC).", "r²SCAN+rVV10 relaxation of a slab in our DFT code, 3 runs (99 to 267 atoms): 76 to 1,900 s each on 16 vCPUs (Intel Xeon).", "r²SCAN+rVV10 single point of a slab in our DFT code, 3 runs (99 to 267 atoms): 51 to 426 s each on 16 vCPUs (AMD EPYC, Intel Xeon)."]}